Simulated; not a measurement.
{"property": "ideal tensile strength", "host": "TiAl", "host_structure": "L1₀", "load": "tension along [0 0 1]", "hydrostatic_pressure_GPa": 4, "series": ["The ideal strength of L1₀ TiAl in tension along [0 0 1], by pressure"], "definition": "The crystal is stretched along [0 0 1], which is z, with its atoms and the other five stresses relaxed. The x axis is along [1 0 0]. The pressure, which is negative in tension, is applied first and kept. Strains are from that state, and stresses are beyond it. The ideal strength is the first peak of the true stress against the engineering strain, along a path that keeps the cell's periodicity and the symmetry that the load leaves. It is an upper bound for a crystal with no defects, and real ones usually fail far below it.", "method": "r²SCAN, PBEsol and RPBE each relaxed the crystal and followed its own path, in VASP 6.6.1 (a patched build), in a cell of 2 atoms with 4,500 k-points and Methfessel–Paxton smearing of 0.2 eV. All values are from plane waves to 600 eV and the PAW datasets Ti_sv_GW and Al. Stresses were corrected for the basis's Pulay stress. An optimiser of ours relaxed whatever the load's symmetry leaves free, until what was left should change the stress by about 1% or 0.02 GPa, though a point, even the peak, can be some 6% high where the crystal is about to give way. The highest point was then nudged, within that symmetry, and relaxed again more tightly. A fall of under 2% or 0.12 GPa isn't counted as a peak. The peak is the highest calculated point, so its strain can be off by half a step, and its stress can be about 2% low. The runs had no spin, and at the highest stress a start from parallel moments found no lower state. r²SCAN's path was tested near its highest stress, and further back if it was unstable there. The test took the phonons by finite displacements (Phonopy), at the 16 wavevectors of a supercell of 32 atoms with 128 k-points, and long waves in every direction from the elastic constants under that stress. It misses instabilities at other wavevectors, and may miss any that has healed by that strain. Wavevectors are in the conventional cell's reciprocal vectors. There is no spin–orbit coupling, zero-point motion or temperature.", "known_errors": "Values of this sort haven't been checked against measurements. In a sample of cases, a finer k-mesh with less smearing moved most peaks by under 1%, but several metals' by up to 7%. Where a curve pauses, the mesh can also decide whether that pause counts as the first peak, and so change the value severalfold. Single points in a second code, our DFT code, on the same structures gave most peak stresses within 2%, and all over 1 GPa within 6%. A metal's first slope is less certain than its peak. ", "peak_stress_GPa": {"r2SCAN": 35.4, "PBEsol": 34.2, "RPBE": 30.9}, "agreement": "The methods span 4.5 GPa, or 13% of their mean size.", "strain_at_the_peak_percent": {"r2SCAN": 40.0, "PBEsol": 37.5, "RPBE": 37.5}, "how_the_path_ends": {"r2SCAN, PBEsol and RPBE": "The stress passes through a smooth peak."}, "earlier_instability": "In r²SCAN the path becomes unstable at about 3.4% strain and 4.67 GPa, which is 13% of its highest stress, by a soft phonon at q = (1, 0, 0.5). Beyond that the crystal would leave this path. It may fail there, or turn into a less symmetric form that carries more, which wasn't followed. If held to the path, it is stable again at a strain of 12.5%.", "unstrained_crystal": {"space_group": "P4/mmm (123)", "conventional_cell_to_which_the_indices_refer": {"r2SCAN": {"a_ang": 3.935, "c_ang": 4.019}, "PBEsol": {"a_ang": 3.914, "c_ang": 3.997}, "RPBE": {"a_ang": 3.978, "c_ang": 4.056}}, "structure_r2SCAN": {"cell_ang": [[1.967, -1.967, 0.0], [1.967, 1.967, 0.0], [0.0, 0.0, 4.019]], "atoms_ang": ["Ti 0.000 0.000 0.000", "Al 1.967 0.000 2.009"]}}, "path_r2SCAN": {"columns": ["strain_percent", "stress_GPa", "enthalpy_meV_per_atom", "volume_change_percent", "strain_along_x_percent", "strain_along_y_percent", "the_Ti–Al_bond_that_stretches_most_ang"], "rows": ["0.0 | 0.0 | 0.0 | 0.0 | 0.0 | 0.0 | 2.812", "1.0 | 1.36 | 0.7 | 0.3 | -0.3 | -0.3 | 2.822", "2.5 | 3.42 | 4.1 | 0.9 | -0.8 | -0.8 | 2.837", "5.0 | 6.83 | 16.3 | 1.8 | -1.6 | -1.6 | 2.864", "7.5 | 10.1 | 36.2 | 2.7 | -2.3 | -2.3 | 2.892", "10.0 | 13.1 | 63.1 | 3.6 | -2.9 | -2.9 | 2.921", "12.5 | 16.2 | 96.5 | 4.7 | -3.5 | -3.5 | 2.952", "15.0 | 19.4 | 136.6 | 5.9 | -4.0 | -4.0 | 2.984", "17.5 | 22.7 | 183.6 | 7.5 | -4.3 | -4.3 | 3.019", "20.0 | 25.6 | 237.1 | 9.1 | -4.7 | -4.7 | 3.055", "22.5 | 28.2 | 296.5 | 10.8 | -4.9 | -4.9 | 3.092", "25.0 | 30.3 | 360.8 | 12.4 | -5.2 | -5.2 | 3.129", "27.5 | 32.1 | 429.1 | 14.2 | -5.3 | -5.3 | 3.167", "30.0 | 33.5 | 500.5 | 16.0 | -5.5 | -5.5 | 3.206", "32.5 | 34.5 | 574.3 | 17.9 | -5.7 | -5.7 | 3.245", "35.0 | 35.1 | 649.7 | 19.7 | -5.8 | -5.8 | 3.285", "37.5 | 35.4 | 725.8 | 21.6 | -6.0 | -6.0 | 3.325", "40.0 | 35.4 | 802.1 | 23.4 | -6.1 | -6.1 | 3.365", "42.5 | 35.2 | 877.8 | 25.3 | -6.2 | -6.2 | 3.406", "45.0 | 34.7 | 952.5 | 27.1 | -6.4 | -6.4 | 3.447"]}, "tests_of_stability_r2SCAN": {"columns": ["strain_percent", "lowest_phonon", "stiffness_of_the_softest_long_wave_GPa"], "rows": ["2.5 | 1.98 THz at q = (1, 0, 0.5) | 34.0", "5.0 | 2.59i THz at q = (1, 0, 0.5) | 20.1", "7.5 | 3.23i THz at q = (1, 0, 0.5) | 14.4", "12.5 | 1.54 THz at q = (1, 0, 0.5) | 6.7", "17.5 | 2.86 THz at q = (1, 0, 0.5) | 2.0", "20.0 | 2.96 THz at q = (1, 0, 0.5) | -3.1", "32.5 | 1.58i THz at q = (0.5, 0.5, 0) | -24.8"]}, "path_PBEsol_strain_percent_and_stress_GPa": "0.0 0.0; 1.0 1.19; 2.5 3.01; 5.0 6.12; 7.5 9.15; 10.0 12.2; 12.5 15.5; 15.0 18.9; 17.5 22.1; 20.0 25.0; 22.5 27.5; 25.0 29.6; 27.5 31.2; 30.0 32.5; 32.5 33.4; 35.0 34.0; 37.5 34.2; 40.0 34.1; 42.5 33.8; 45.0 33.4", "path_RPBE_strain_percent_and_stress_GPa": "0.0 0.0; 1.0 1.21; 2.5 3.03; 5.0 6.05; 7.5 8.94; 10.0 11.7; 12.5 14.6; 15.0 17.5; 17.5 20.3; 20.0 22.9; 22.5 25.1; 25.0 26.9; 27.5 28.4; 30.0 29.5; 32.5 30.3; 35.0 30.7; 37.5 30.9; 40.0 30.8; 42.5 30.5; 45.0 30.1", "at_the_highest_stress_r2SCAN": {"space_group": "P4/mmm (123)", "stresses_xx_yy_zz_yz_xz_xy_GPa_tension_positive": [0.01, 0.01, 35.4, 0.0, 0.0, 0.0], "bonds_in_the_cell_with_their_lengths_unstrained_and_here_ang": ["8 Ti–Al: 2.81 to 3.37", "2 Ti–Ti: 2.78 to 2.61", "2 Al–Al: 2.78 to 2.61"], "structure": {"cell_ang": [[1.847, -1.847, 0.0], [1.847, 1.847, 0.0], [0.0, 0.0, 5.626]], "atoms_ang": ["Ti 0.000 0.000 0.000", "Al 1.847 0.000 2.813"]}}, "run_times": ["r²SCAN relaxation of the crystal, in VASP, 2 runs (2 atoms): 121 to 382 s each on 16 vCPUs (AMD EPYC).", "r²SCAN relaxations along the path, in VASP (2 atoms): 859 s on 16 vCPUs (AMD EPYC).", "r²SCAN single point at the peak, and a trial of moments, in VASP (2 atoms): 142 s on 16 vCPUs (Intel Xeon).", "r²SCAN phonons and stiffness of the unstrained crystal, in VASP (32 atoms): 2,165 s on 32 vCPUs (AMD EPYC).", "r²SCAN phonons and stiffness of the strained crystal, in VASP, 7 runs (32 atoms): 1,577 to 2,520 s each on 32 vCPUs (AMD EPYC, Intel Xeon).", "PBEsol relaxation of the crystal, in VASP (2 atoms): 81 s on 16 vCPUs (AMD EPYC).", "PBEsol relaxations along the path, in VASP (2 atoms): 412 s on 16 vCPUs (AMD EPYC).", "RPBE relaxation of the crystal, in VASP (2 atoms): 25 s on 16 vCPUs (AMD EPYC).", "RPBE relaxations along the path, in VASP (2 atoms): 370 s on 16 vCPUs (AMD EPYC)."]}